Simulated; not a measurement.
{"material": "P-4m2 CdZnTe₂(100) [zincblende (110)] on I-42d CuGaSe₂(110)", "family": "junctions of semiconductors and insulators", "design": {"substrate": "CuGaSe2", "film": "CdZnTe2", "fit": 1}, "method": "One abrupt interface between two stoichiometric slabs in vacuum, at 0 K, with the film strained to the substrate. Indices are on the axes of each space group's standard setting. Each crystal was relaxed beforehand in r²SCAN+rVV10 in VASP. The learned potential PET-MAD ranked its faces and endings, and with D3 chose the arrangement, and but for magnetic metals and some other magnets set the film's thinning and inner displacements and each slab's far face, which DFT holds as they are. r²SCAN+rVV10 in our DFT code (PAW, 480 eV, dipole correction) relaxed up to 6 Å on each side of the interface, and the same atoms of each slab alone, for up to three pairs of endings. The values are those of the pair with the highest work of separation less the cost of its two cuts, which is the potential's less what the bare slabs gain in DFT. Band edges are those of the unstrained bulk crystals in HSE06, plus any spin–orbit shift from r²SCAN in VASP, lined up by the atoms' potentials in each slab's middle, and followed to the interface along any field there.", "check_against_measurements": {"summary": "The valence offsets were compared with published measurements on 103 pairs, whatever face was measured, and the conduction offsets on 40, many of them derived from measured gaps. They were 0.91 and 0.93 eV off (root mean square). Half of the valence offsets were within 0.38 eV, but 19 missed by over 1 eV, and the worst by 3.9 eV. Sorted afterwards, those with a face that is said to be made neutral by a partly filled plane, or with a warning of a field, did no better than predicting no change, and those with a gap of over 6 eV were about 1.2 eV off. The work and the dipole are unchecked. About a fifth of the library was added after this comparison: most of its magnets, ordered alloys and semimetals, every crystal of over 24 atoms, and those with Pr, Nd or a noble gas.", "properties": {"valence offset": {"bar": "missed, with a mean error in a change of 0.92 eV, against a bar of 0.35 and 1.76 for predicting no change", "least_change_taken_as_resolved": "0.95 eV"}, "conduction offset": {"bar": "missed, with a mean error in a change of 0.70 eV, against a bar of 0.35 and 1.42 for predicting no change", "least_change_taken_as_resolved": "0.95 eV"}}}, "warnings": ["CdZnTe₂ is a small ordered cell, which stands for a crystal whose mixed atoms are usually disordered. Its gap and band edges may differ from a random one's by a few tenths of an eV.", "Nothing tests whether the two crystals would react, or whether this interface could be grown. Other faces, endings or oxygen contents can give very different values."], "caution": "Some of these results are doubtful; see the notes after them.", "substrate": {"formula": "CuGaSe2", "space_group": "I-42d", "lattice_lengths_A": [5.594, 5.594, 11.04], "face": "(110)", "cells_in_the_ending": 1, "outer_planes_before_relaxing": "CuGaSe₂, CuGaSe₂ at 2.0 Å", "hse06_gap_eV": 1.36, "r2scan_rvv10_gap_without_spin_orbit_coupling_eV": 0.59, "spin_orbit_coupling_included": true, "bare_ionisation_energy_eV": 5.6, "bare_electron_affinity_eV": 4.23}, "film": {"formula": "CdZnTe2", "space_group": "P-4m2", "lattice_lengths_A": [4.431, 4.431, 6.381], "face": "(100)", "cells_in_the_ending": 1, "outer_planes_before_relaxing": "CdTe, ZnTe at 2.2 Å", "note": "The lattice lengths are the unstrained crystal's, and the bare levels the strained film's.", "hse06_gap_eV": 1.53, "r2scan_rvv10_gap_without_spin_orbit_coupling_eV": 1.36, "spin_orbit_coupling_included": true, "bare_ionisation_energy_eV": 5.32, "bare_electron_affinity_eV": 3.79}, "fit": "3 cells of CdZnTe₂(100) on 2 of CuGaSe₂(110), with [011] along [1-10], in 87.3 Å² and 156 atoms; the film is strained by +2.4% and +0.5% in the plane and −0.9% along its normal", "values": {"valence_offset_eV": -0.09, "conduction_offset_eV": 0.07, "work_of_separation_J_per_m2": 0.31, "shortest_distance_across_A": 2.68, "interface_dipole_eV": -0.37, "alignment": "between types I and II, as the two conduction edges are nearly level"}, "standard_errors": {}, "definitions": {"valence_offset_eV": "The film's valence edge less the substrate's.", "conduction_offset_eV": "The film's conduction edge less the substrate's.", "work_of_separation_J_per_m2": "The energy to part the interface into two relaxed slabs, with the film still strained.", "shortest_distance_across_A": "The shortest distance between an atom of the substrate and one of the film.", "interface_dipole_eV": "How far joining raises the film's levels against the substrate's, from where a common vacuum level puts them."}, "search": ["the learned potential PET-MAD, with D3's dispersion, relaxed 64 placings of 2 pairs of endings, and has a work of separation of 0.34 J/m² for this one", "CuGaSe₂ ends, before relaxing and in one cell of its face, in CuGaSe₂, CuGaSe₂ at 2.0 Å", "CdZnTe₂ ends, before relaxing and in one cell of its face, in CdTe, ZnTe at 2.2 Å", "CdZnTe₂'s indices are on its ordered cell's axes, and its (100) is the (110) face of its parent zincblende"], "other_endings": ["in the same DFT with CdZnTe₂ ending in ZnTe, CdTe at 2.2 Å, which ranks 0.05 J/m² behind: valence offset −0.12 eV, conduction offset +0.04 eV, dipole −0.28 eV and work of separation 0.26 J/m² (its joined cell's furthest atom, of Zn, moved 0.78 Å)"], "bonding": "shortest distance across 2.68 Å (Cd–Se, the film's atom first); contacts within 1.17 times their covalent radii and 0.7 Å of both atoms' shortest: Cd–Se 2.3 per nm² at 2.68–2.83 Å, Te–Ga 2.3 per nm² at 2.77–2.80 Å, Cd–Cu 1.1 per nm² at 2.86 Å", "structure": {"cell_A": [[4.608, 6.431, 0.0], [-8.974, 6.431, 0.0], [0.0, 0.0, 57.6]], "symbols": "Se Cu Ga Se Se Cu Ga Se Se Cu Ga Se Se Cu Ga Se Se Cu Ga Se Se Cu Ga Se Se Cu Ga Se Se Cu Ga Se Se Cu Ga Se Se Cu Ga Se Se Cu Ga Se Se Cu Ga Se Se Cu Ga Se Se Cu Ga Se Se Cu Ga Se Se Cu Ga Se Se Cu Ga Se Se Cu Ga Se Se Cu Ga Se Se Cu Ga Se Se Cu Ga Se Se Cu Ga Se Se Cu Ga Se Se Cu Ga Se Zn Te Cd Te Zn Te Cd Te Zn Te Cd Te Zn Te Cd Te Zn Te Cd Te Zn Te Cd Te Zn Te Cd Te Zn Te Cd Te Zn Te Cd Te Zn Te Cd Te Zn Te Cd Te Zn Te Cd Te Zn Te Cd Te Zn Te Cd Te Zn Te Cd Te", "substrate_atoms": 96, "positions_from_the_learned_potential_A": [[-1.15, 5.7, 6.85], [-3.68, 9.84, 7.45], [-5.9, 6.82, 7.43], [-5.58, 8.9, 6.51], [0.1, 2.42, 8.86], [-6.47, 9.46, 8.65], [-2.25, 6.43, 8.85], [2.31, 5.52, 8.86], [-5.54, 8.83, 10.79], [-5.59, 6.42, 10.8], [-3.25, 9.66, 10.82], [-1.07, 5.65, 10.84], [2.34, 5.64, 12.78], [-2.18, 6.43, 12.8], [2.3, 3.22, 12.8], [0.02, 2.4, 12.81], [-1.07, 5.61, 14.76], [-3.27, 9.65, 14.77], [-5.58, 6.43, 14.77], [-5.54, 8.85, 14.79], [0.04, 2.42, 16.74], [2.3, 3.22, 16.75], [-2.18, 6.43, 16.75], [2.33, 5.61, 16.77], [-5.56, 8.83, 18.72], [-5.58, 6.43, 18.73], [-3.27, 9.65, 18.73], [-1.05, 5.64, 18.75], [2.34, 5.64, 20.69], [-2.18, 6.43, 20.71], [2.3, 3.22, 20.71], [0.02, 2.4, 20.72], [-1.07, 5.61, 22.67], [-3.27, 9.65, 22.69], [-5.58, 6.43, 22.69], [-5.54, 8.85, 22.7], [-0.01, 2.45, 24.62], [2.26, 3.23, 24.64], [-2.16, 6.43, 24.67], [2.32, 5.63, 24.71], [-5.56, 8.8, 26.56], [-5.31, 6.39, 26.82], [-3.34, 9.68, 26.39], [-1.04, 5.66, 26.68], [2.36, 5.63, 28.79], [4.35, 6.55, 28.04], [-6.54, 9.68, 28.6], [0.18, 2.39, 28.45], [-7.94, 5.7, 6.85], [-1.49, 3.41, 7.45], [0.89, 6.82, 7.43], [-3.4, 2.47, 6.51], [-2.09, 8.85, 8.86], [0.32, 9.46, 8.65], [4.54, 6.43, 8.85], [-4.49, 5.52, 8.86], [1.25, 8.83, 10.79], [1.21, 6.42, 10.8], [-1.07, 3.23, 10.82], [-7.86, 5.65, 10.84], [-4.45, 5.64, 12.78], [-0.0, 0.0, 12.8], [0.12, 9.65, 12.8], [-2.16, 8.83, 12.81], [-3.25, 12.05, 14.76], [-1.09, 3.22, 14.77], [1.21, 6.43, 14.77], [-3.36, 2.42, 14.79], [-2.14, 8.85, 16.74], [-4.49, 3.22, 16.75], [-0.0, 0.0, 16.75], [-4.47, 5.61, 16.77], [1.23, 8.83, 18.72], [1.21, 6.43, 18.73], [-1.09, 3.22, 18.73], [-7.84, 5.64, 18.75], [-4.45, 5.64, 20.69], [-0.0, 0.0, 20.71], [-4.49, 3.22, 20.71], [-2.16, 8.83, 20.72], [-3.25, 12.05, 22.67], [-1.09, 3.22, 22.69], [1.21, 6.43, 22.69], [-3.36, 2.42, 22.7], [-2.05, 8.84, 24.55], [-4.38, 3.17, 24.79], [0.0, 0.03, 24.65], [-4.43, 5.6, 24.7], [1.21, 8.82, 26.85], [1.31, 6.42, 26.77], [-1.1, 3.24, 26.64], [-7.71, 5.64, 26.53], [-4.7, 5.53, 28.99], [-2.8, 6.5, 28.05], [-0.19, 9.57, 28.78], [-2.47, 8.86, 28.41], [-5.48, 4.06, 50.33], [-3.21, 5.16, 51.09], [-3.17, 6.78, 48.79], [-0.9, 8.5, 48.64], [-0.88, 10.06, 46.5], [-3.22, 5.08, 46.5], [-3.17, 6.86, 44.3], [-0.9, 8.56, 44.3], [-0.88, 10.06, 42.11], [-3.22, 5.08, 42.11], [-3.17, 6.86, 39.91], [-0.9, 8.56, 39.91], [-0.88, 10.06, 37.72], [-3.22, 5.08, 37.72], [-3.17, 6.88, 35.54], [-0.89, 8.59, 35.49], [-0.76, 10.06, 33.28], [-3.25, 5.24, 33.24], [-3.16, 6.94, 30.91], [-0.59, 8.34, 31.21], [-5.4, 10.49, 50.33], [-3.13, 11.59, 51.09], [-7.7, 6.78, 48.79], [-5.43, 8.5, 48.64], [-5.41, 10.06, 46.5], [-3.14, 11.51, 46.5], [-7.7, 6.86, 44.3], [-5.43, 8.56, 44.3], [-5.41, 10.06, 42.11], [-3.14, 11.51, 42.11], [-7.7, 6.86, 39.91], [-5.43, 8.56, 39.91], [-5.41, 10.06, 37.72], [-3.14, 11.51, 37.72], [-7.66, 6.78, 35.48], [-5.43, 8.56, 35.48], [-5.45, 10.08, 33.29], [-3.1, 11.43, 33.22], [-7.85, 7.28, 31.65], [-5.53, 8.68, 30.97], [-0.95, 4.06, 50.33], [1.31, 5.16, 51.09], [1.35, 6.78, 48.79], [-0.98, 2.07, 48.64], [-0.96, 3.63, 46.5], [1.31, 5.08, 46.5], [1.35, 6.86, 44.3], [-0.98, 2.13, 44.3], [-0.96, 3.63, 42.11], [1.31, 5.08, 42.11], [1.35, 6.86, 39.91], [-0.98, 2.13, 39.91], [-0.96, 3.63, 37.72], [1.31, 5.08, 37.72], [1.35, 6.86, 35.53], [-0.97, 2.06, 35.65], [-1.12, 3.63, 33.57], [1.23, 4.98, 33.43], [1.67, 6.57, 31.22], [-1.19, 2.26, 31.43]], "relaxed_positions_A": [[-1.15, 5.7, 6.85], [-3.68, 9.84, 7.45], [-5.9, 6.82, 7.43], [-5.58, 8.9, 6.51], [0.1, 2.42, 8.86], [-6.47, 9.46, 8.65], [-2.25, 6.43, 8.85], [2.31, 5.52, 8.86], [-5.54, 8.83, 10.79], [-5.59, 6.42, 10.8], [-3.25, 9.66, 10.82], [-1.07, 5.65, 10.84], [2.34, 5.64, 12.78], [-2.18, 6.43, 12.8], [2.3, 3.22, 12.8], [0.02, 2.4, 12.81], [-1.07, 5.61, 14.76], [-3.27, 9.65, 14.77], [-5.58, 6.43, 14.77], [-5.54, 8.85, 14.79], [0.04, 2.42, 16.74], [2.3, 3.22, 16.75], [-2.18, 6.43, 16.75], [2.33, 5.61, 16.77], [-5.56, 8.83, 18.72], [-5.58, 6.43, 18.73], [-3.27, 9.65, 18.73], [-1.05, 5.64, 18.75], [2.34, 5.64, 20.69], [-2.18, 6.43, 20.71], [2.3, 3.22, 20.71], [0.02, 2.4, 20.72], [-1.07, 5.61, 22.67], [-3.27, 9.65, 22.69], [-5.58, 6.43, 22.69], [-5.54, 8.85, 22.7], [-0.01, 2.45, 24.62], [2.25, 3.24, 24.63], [-2.15, 6.43, 24.67], [2.32, 5.64, 24.72], [-5.56, 8.8, 26.55], [-5.32, 6.4, 26.82], [-3.33, 9.68, 26.39], [-1.06, 5.67, 26.71], [2.37, 5.64, 28.77], [4.37, 6.58, 28.07], [-6.54, 9.69, 28.58], [0.18, 2.42, 28.5], [-7.94, 5.7, 6.85], [-1.49, 3.41, 7.45], [0.89, 6.82, 7.43], [-3.4, 2.47, 6.51], [-2.09, 8.85, 8.86], [0.32, 9.46, 8.65], [4.54, 6.43, 8.85], [-4.49, 5.52, 8.86], [1.25, 8.83, 10.79], [1.21, 6.42, 10.8], [-1.07, 3.23, 10.82], [-7.86, 5.65, 10.84], [-4.45, 5.64, 12.78], [0.0, 0.0, 12.8], [0.12, 9.65, 12.8], [-2.16, 8.83, 12.81], [-3.25, 12.05, 14.76], [-1.09, 3.22, 14.77], [1.21, 6.43, 14.77], [-3.36, 2.42, 14.79], [-2.14, 8.85, 16.74], [-4.49, 3.22, 16.75], [0.0, 0.0, 16.75], [-4.47, 5.61, 16.77], [1.23, 8.83, 18.72], [1.21, 6.43, 18.73], [-1.09, 3.22, 18.73], [-7.84, 5.64, 18.75], [-4.45, 5.64, 20.69], [0.0, 0.0, 20.71], [-4.49, 3.22, 20.71], [-2.16, 8.83, 20.72], [-3.25, 12.05, 22.67], [-1.09, 3.22, 22.69], [1.21, 6.43, 22.69], [-3.36, 2.42, 22.7], [-2.06, 8.84, 24.55], [-4.4, 3.2, 24.77], [0.0, 0.04, 24.65], [-4.42, 5.61, 24.7], [1.21, 8.82, 26.82], [1.27, 6.42, 26.76], [-1.1, 3.23, 26.65], [-7.71, 5.65, 26.55], [-4.72, 5.53, 28.99], [-2.84, 6.53, 28.06], [-0.17, 9.56, 28.76], [-2.47, 8.88, 28.43], [-5.47, 4.06, 50.33], [-3.2, 5.16, 51.09], [-3.17, 6.78, 48.79], [-0.9, 8.5, 48.64], [-0.87, 10.07, 46.5], [-3.21, 5.08, 46.5], [-3.16, 6.86, 44.3], [-0.89, 8.57, 44.3], [-0.87, 10.07, 42.11], [-3.21, 5.08, 42.11], [-3.16, 6.86, 39.91], [-0.89, 8.57, 39.91], [-0.87, 10.07, 37.72], [-3.21, 5.08, 37.72], [-3.16, 6.88, 35.52], [-0.88, 8.58, 35.5], [-0.74, 10.05, 33.27], [-3.23, 5.23, 33.23], [-3.14, 6.92, 30.87], [-0.59, 8.32, 31.2], [-5.39, 10.49, 50.33], [-3.12, 11.59, 51.09], [-7.69, 6.78, 48.79], [-5.42, 8.5, 48.64], [-5.4, 10.07, 46.5], [-3.13, 11.51, 46.5], [-7.69, 6.86, 44.3], [-5.42, 8.57, 44.3], [-5.4, 10.07, 42.11], [-3.13, 11.51, 42.11], [-7.69, 6.86, 39.91], [-5.42, 8.57, 39.91], [-5.4, 10.07, 37.72], [-3.13, 11.51, 37.72], [-7.65, 6.77, 35.45], [-5.43, 8.55, 35.49], [-5.44, 10.07, 33.28], [-3.09, 11.42, 33.2], [-7.83, 7.28, 31.62], [-5.5, 8.68, 30.97], [-0.94, 4.06, 50.33], [1.32, 5.16, 51.09], [1.36, 6.78, 48.79], [-0.98, 2.07, 48.64], [-0.95, 3.64, 46.5], [1.32, 5.08, 46.5], [1.36, 6.86, 44.3], [-0.98, 2.13, 44.3], [-0.95, 3.64, 42.11], [1.32, 5.08, 42.11], [1.36, 6.86, 39.91], [-0.98, 2.13, 39.91], [-0.95, 3.64, 37.72], [1.32, 5.08, 37.72], [1.35, 6.85, 35.51], [-0.96, 2.04, 35.67], [-1.12, 3.61, 33.59], [1.24, 4.95, 33.44], [1.63, 6.51, 31.2], [-1.21, 2.2, 31.48]], "largest_force_eV_per_A": 0.034}, "notes_on_the_results": {"known_limit": "Under CdZnTe₂(100), the ordered cell's planes have unlike shares of its two mixed elements, where a random alloy's are alike. So the bare levels and the values there belong to that ordering and ending, and needn't be the alloy's. Our DFT code often warns that a k-mesh, which is shifted off Γ, lacks the crystal's symmetry. For 107 bulk crystals with that warning, the HSE06 gaps were within 0.1 eV of VASP's. Its effect on the slabs is untested."}, "run_times": ["structure search with the learned potential PET-MAD and D3 (156 atoms): 365 s on 16 vCPUs (AMD EPYC).", "r²SCAN+rVV10 potentials and edges of a bulk crystal in our DFT code, 2 runs (4 to 8 atoms): 5 to 7 s each on 16 vCPUs (AMD EPYC).", "HSE06 band edges of a bulk crystal in our DFT code, 2 runs (4 to 8 atoms): 8 to 14 s each on 16 vCPUs (AMD EPYC).", "r²SCAN+rVV10 relaxation of a slab in our DFT code, 5 runs (60 to 156 atoms): 37 to 341 s each on 16 vCPUs (AMD EPYC, Intel Xeon).", "r²SCAN+rVV10 single point of a slab in our DFT code, 5 runs (60 to 156 atoms): 53 to 591 s each on 16 vCPUs (AMD EPYC, Intel Xeon)."]}